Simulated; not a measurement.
{"film": "amorphous In–Zn oxide (In:Zn = 2:1)", "defect": "one added F", "method": "Plane-wave PAW DFT in our DFT code, at the one k-point (¼, ¼, ¼) and at the film's own fixed lattice. r²SCAN found the structures, with the middle of a smooth cutoff at 330 eV in the searches and then at 540 eV. HSE06, DD-PBE0 and HISS are single points at those structures, at 510 eV. DD-PBE0 has 1/ε∞ = 0.246 of exact exchange, by the film's calculated ε∞, and HISS is a double range-separated hybrid. An even number of electrons was relaxed without spin, and then tested for a lower magnetic state in r²SCAN, but not in the hybrids. \"HSE06, relaxed\" is no single point, but has each structure converged again in HSE06. At each charge DFT relaxed starting structures about the site. Where a first round of those gave a form of the wanted sort, with an even number of electrons, a learned potential proposed more. The lowest form of that sort was taken, which needn't be the lowest in the cell. Where hops were searched, it then settled, step by step, into any lower minimum that it reaches with its charge kept, either over less than 0.2 eV or, if that minimum is no hop away, by a way no higher than its lowest hop. The film wasn't annealed about it. Only the ion F⁻ was searched, between the film's atoms or in the place of an O that it pushes out. The first starts lay within about 3.5 Å of the chosen O, and were followed wherever they relaxed to. A hop moves the defect by over 1.5 Å, or changes which anions are bonded to each other. It keeps its charge all the way, and in r²SCAN has a barrier back of at least 0.15 eV. Ways on which the charge leaves for a band weren't aimed at, and don't count. A move of under 2.5 Å counts only if the ion both loses a metal and gains one. Changing places with an O was hardly searched. A hop may only cross the void that it's in, and leaving that can take several times as much, so the lowest doesn't show how mobile it is. A hop's barrier is r²SCAN's highest saddle over the start, with no zero-point energy or correction for images. Where it has several, those within 0.1 eV of that one were tested too, and some lower ones, as where its prefactor is large. Its rate adds the waiting time over any of them that lengthens the wait by a quarter or more in some method. An untested one may still be the slowest. A rate is along that one way, and counts no time in any minimum but the start. A hop's end may fall further. A single hop may be undone, so these aren't the activation energies of diffusion. Rates are from harmonic transition-state theory with quantum modes and no thermal expansion, times Skodje and Truhlar's tunnelling factor for a parabolic barrier. A prefactor is one saddle's rate divided by exp(−barrier/kT), so it includes the zero-point energy, which the barrier leaves out. Every method's rate has r²SCAN's prefactor, in which any other mode within 15 cm⁻¹ of zero counts as 15. A hop is a site's lowest of its sort in r²SCAN, even where the defect would sooner ionise. A site has no value where none of that sort was converged, and may have none where its search suggests a lower one, so those that have one needn't be typical. Nor has it one in a method in which the hop is shallow, with a filled level at its start or a counted saddle over the conduction edge or within 0.3 eV of it. Of a site's hops that end with the same sort of bonds among anions, only the lowest counts, and none does where a lower way was left unjoined. Two sites that lead to one form and hop count once. Each quantity is over the sites that have it in all the methods shown, if there are at least four, and a method that lacks over a fifth of its sites isn't shown. Any groups are by the metals about the defect's anion at the start.", "film's_making": "The film is modelled by 8 cubic, periodic and stoichiometric cells of 168 atoms, with no surface and no hydrogen of their own. A learned potential cooled each from a melt, at 30 K/ps from 1,900 to 700 K, at no pressure. Most compositions were cooled more slowly, but those like this one then tend to crystallise. r²SCAN relaxed the cells to zero pressure, though a cube keeps a shear stress of about 1 GPa, and aged them: it put a vacancy (neutral, and +2) or a proton at each O, or a hydride beside each metal atom, relaxed, undid that and relaxed again, and kept any form that was over 0.04 eV lower with no O–O or metal–metal bond. A wider search can still find lower ones. A sputtered or ALD film isn't made so, and its structure may differ.", "known_errors": {"hops": "At 14 sites of seven such defects in two compositions, r²SCAN's search was repeated with about twice the starts and paths. Two, of F and Cl in an O's place, found lower starts and hadn't ended. Of the others' 14 lowest barriers, eight stayed within 0.05 eV, and six fell, by 3 to 23%, so a lower hop is often missed. Converged again in cells four times as large, in r²SCAN at the lower cutoff, 13 barriers moved by 0.06 eV (root mean square; 4% of their mean), and one of them by about 20%. Another, which moves 26 atoms, didn't converge there. At the same structures, 94 r²SCAN barriers, none of them O₂'s, differed in VASP by 0.05 eV (root mean square; 4% of their mean), and the oxide ion's by 9%. Against the RPA at the same structures, 131 barriers of F, Cl, N₂ and the oxide ion differed by 8% in r²SCAN, 4% in HSE06, 5% in DD-PBE0 and 14% in HISS (root mean squares, over their mean of 1.3 eV). These defects' prefactors weren't tested, and nor was the harmonic approximation."}, "lab_check": {"hops": "We know of no measured barrier or rate that is surely this defect's, so these values are unchecked."}, "density_g/cm³": 6.48, "sites": "16 in 8 cells, each an O that was chosen at random, apart from its cell's others", "of_which_are_in_a_lower_form_of_their_cell,_to_which_the_defect_led,_and_needn't_be_typical": 2, "sites_at_which_a_hop_was_found,_by_charge": {"−1": 16}, "the barrier of the lowest hop found at charge −1 (F moves to another place), in eV": {"sites": 15, "mean": {"r²SCAN": 0.96, "HSE06": 0.98, "DD-PBE0": 0.98, "HISS": 1.06, "HSE06, relaxed": 0.98}, "standard_deviation": {"r²SCAN": 0.41, "HSE06": 0.42, "DD-PBE0": 0.42, "HISS": 0.46, "HSE06, relaxed": 0.42}, "least": {"r²SCAN": 0.41, "HSE06": 0.41, "DD-PBE0": 0.41, "HISS": 0.4, "HSE06, relaxed": 0.41}, "most": {"r²SCAN": 1.81, "HSE06": 1.68, "DD-PBE0": 1.69, "HISS": 1.81, "HSE06, relaxed": 1.67}, "HSE06's_mean_by_the_metals": {"In2": "0.91 at 4 sites", "In2Zn": "1.11 at 3 sites", "InZn2": "0.92 at 5 sites"}}, "log10 of the rate per second of the lowest hop found at charge −1 (F moves to another place), at 100 °C": {"sites": 15, "mean": {"r²SCAN": -0.1, "HSE06": -0.4, "DD-PBE0": -0.4, "HISS": -1.3, "HSE06, relaxed": -0.3}, "standard_deviation": {"r²SCAN": 5.4, "HSE06": 5.4, "DD-PBE0": 5.4, "HISS": 5.9, "HSE06, relaxed": 5.4}}, "log10 of the rate per second of the lowest hop found at charge −1 (F moves to another place), at 250 °C": {"sites": 15, "mean": {"r²SCAN": 3.7, "HSE06": 3.4, "DD-PBE0": 3.4, "HISS": 2.8, "HSE06, relaxed": 3.5}, "standard_deviation": {"r²SCAN": 3.8, "HSE06": 3.8, "DD-PBE0": 3.8, "HISS": 4.1, "HSE06, relaxed": 3.8}}, "log10 of the rate per second of the lowest hop found at charge −1 (F moves to another place), at 400 °C": {"sites": 15, "mean": {"r²SCAN": 5.7, "HSE06": 5.5, "DD-PBE0": 5.6, "HISS": 5.0, "HSE06, relaxed": 5.6}, "standard_deviation": {"r²SCAN": 2.9, "HSE06": 2.9, "DD-PBE0": 2.9, "HISS": 3.2, "HSE06, relaxed": 2.9}}}